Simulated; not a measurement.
{"formula": "Fr2BaP2O6", "space_group": "R-3m", "property": "band gap", "method": {"name": "HSE06, without phonons or spin–orbit coupling, but for the values that name the coupling", "program": "dft", "known_error": "In our tests on crystals other than halides to which it gave 4 to 6 eV, HSE06 missed 14 measured band gaps by 0.4 eV on average, nearly always too narrow, and 28 edges of absorption by as much, either way."}, "notes": ["The change that spin–orbit coupling makes to the gap is from HSE06 made self-consistent with it.", "Coordinates of k are in the reciprocal axes of the conventional cell.", "The remaining notes are on the crystal's structure and ground state.", "Nearly all the compounds of Fr from which the hull is built are copies of like elements' compounds, so a missing competing phase is likelier than usual."], "values": {"band_gap_eV": 5.67, "gap_type": "indirect", "valence_top_at": "zone-boundary point k = (0.5, 0, 0.5)", "conduction_bottom_at": "Γ", "least_direct_gap_eV": 6.01, "least_direct_gap_at": "Γ", "band_gap_with_spin_orbit_eV": 5.67, "least_direct_gap_with_spin_orbit_eV": 5.99}, "structure": {"cell": {"a": 6.41, "c": 18.139}, "sites": [["Fr", "6c", 0, 0, 0.2307], ["Ba", "3a", 0, 0, 0], ["P", "6c", 0, 0, 0.4393], ["O", "18h", 0.1326, 0.8674, 0.5853]], "relaxed_in": "r²SCAN", "starting_structure": "a guess, made by putting other elements into another crystal's structure, with its cell estimated from like compounds, by learned potentials and a fit to DFT's volumes"}, "ground_state": {"method": "r²SCAN", "program": "dft", "energy_above_hull_meV_per_atom": 9, "band_gap_eV": 4.93, "band_gap_with_spin_orbit_eV": 4.93, "magnetic_order": "none"}, "run_times": {"this_property": ["HSE06 single point with band energies, 2 runs (11 atoms, 25 k-points): 6 s (bands at 1 k-point) and 11 s (bands at 3 k-points) on 16 vCPUs.", "HSE06+SOC single point with band energies (11 atoms, 25 k-points, bands at 1 k-point): 93 s on 32 vCPUs (AMD EPYC).", "Together these used 54 vCPU-minutes."]}}